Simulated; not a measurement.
{"formula": "La2TcO5", "space_group": "I4/m", "property": "orbital make-up of the electronic states", "method": {"name": "r²SCAN, with Löwdin's projections of the states", "program": "our DFT code", "known_error": "In our tests on 61 crystals, our DFT code and VASP agreed within 0.05 eV on a centre and 1 point on a share nine times in ten, but another choice of orbitals often changes a share by 10 to 60% of itself, and typically moves a centre by 0.1 eV, or by 0.3 for an early metal's d and 0.7 for a metal's p."}, "notes": ["Our DFT code projects the states on free atoms' orbitals, made orthogonal by Löwdin's method, and our own script averages over energy, so counts and shares are approximate.", "A shell's centre is the mean energy of the middle 80% of its filled states, over all its element's atoms, and its marks are the means around their 10% and 90% points. Its count includes its share of the bonds, so a formally empty shell has one too.", "What a shell has below the lowest energy that is counted, as in the 2s bands of N, O and F, is left out, so its count can be short.", "Energies are from the valence-band top, and states are counted down to −12 eV. A shell may have gaps between its marks, so its centre is a mean and needn't be a level. Weight in a distant band can pull a mark far out, and the centre too.", "The shares of the highest filled and the lowest empty state are means over any states that are degenerate with them. Those within 0.3 eV can differ, since a flatter band nearby can outweigh that state.", "The rest of the states lies in shells that aren't named, such as most elements' outer s, or in no orbital, as between the atoms. Most metals' empty p shells aren't projected on, so their neighbours' counts and shares take in part of that weight.", "The d shell of La is wide enough to take in part of the neighbours' states, so its weight in the filled states can be too high.", "The f shell of La is empty in the free atom, so its count is mixed in from other states, and its weight in the filled states depends much on the projection."], "values": {"filled_shells": {"La 5d": {"electrons_per_atom": 1.1, "centre_eV": -3.2, "lower_mark_eV": -5.1, "upper_mark_eV": -1.7}, "La 4f": {"electrons_per_atom": 0.2, "centre_eV": -2.1, "lower_mark_eV": -4.0, "upper_mark_eV": -1.1}, "Tc 4d": {"electrons_per_atom": 4.9, "centre_eV": -4.07, "lower_mark_eV": -5.5, "upper_mark_eV": -0.4}, "O 2p": {"electrons_per_atom": 4.8, "centre_eV": -2.78, "lower_mark_eV": -5.0, "upper_mark_eV": -1.3}}, "shares_within_0.3_eV_of_the_valence_band_top_percent": {"O 2p": 54, "Tc 4d": 38, "La 5d": 2, "La 4f": 1, "the rest": 4}, "shares_within_0.3_eV_of_the_conduction_band_bottom_percent": {"Tc 4d": 59, "O 2p": 32, "La 5d": 6, "La 4f": 1, "the rest": 3}, "shares_of_the_highest_filled_state_percent": {"O 2p": 56, "Tc 4d": 37, "La 5d": 2, "La 4f": 1, "the rest": 4}, "shares_of_the_lowest_empty_state_percent": {"Tc 4d": 57, "O 2p": 30, "La 5d": 7, "La 4f": 1, "the rest": 4}}, "structure": {"cell": {"a": 8.953, "c": 5.957}, "sites": [["La", "8h", 0.1033, 0.3156, 0], ["Tc", "4e", 0, 0, 0.3166], ["O", "4d", 0, 0.5, 0.25], ["O", "16i", 0.0948, 0.8139, 0.2466]], "relaxed_in": "r²SCAN", "starting_structure": "a guess, made by putting other elements into another crystal's structure, and relaxing or resizing it with learned potentials"}, "ground_state": {"method": "r²SCAN", "program": "our DFT code", "energy_above_hull_meV_per_atom": 0, "magnetic_order": "none"}, "notes_on_the_results": {"notes": ["The remaining notes are on the crystal's structure and ground state.", "At its size, the gap in r²SCAN is typically 20 to 40% too narrow, by our tests, and can be under half the real one."]}, "run_times": {"this_property": ["Our DFT code, r²SCAN single point with density of states (16 atoms, 6×6×6 k-mesh, 11×11×11 k-mesh for the density of states): 29 s on 16 vCPUs (AMD EPYC)."]}}